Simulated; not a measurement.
{"formula": "Gd2YTaO7", "space_group": "Cmcm", "property": "magnetic ordering temperature, exchange couplings and magnons", "method": {"name": "r²SCAN fit to collinear orders' energies, with a classical Monte Carlo", "program": "The DFT code and UppASD 6.0.2", "known_error": "Our tests had too few crystals with such spins to give its error."}, "notes": ["The couplings are from the energies of collinear orders, with the relaxed crystal held. 18 runs were made, in cells of up to 44 atoms. The k-meshes have 16 to 36 points.", "The magnons are from linear spin-wave theory without anisotropy.", "The Curie–Weiss temperature is much rougher than an ordering temperature, and can have the wrong sign where couplings compete.", "A coupling's neighbours are the number of such pairs that an atom of its first site has, on average.", "With the same couplings, quantum spins S would have mean-field and Curie–Weiss temperatures (S + 1)/S times as large as these classical ones.", "The model leaves out the spins' dipolar energy, which matters where they order at a few kelvin.", "The values leave out spin–orbit coupling.", "The remaining notes are on the crystal's structure and ground state.", "In a wide-gap oxide of Ti, V, Nb, Ta, Mo or W, the gap in r²SCAN is typically 0 to 15% below the measured edge of absorption, by our tests.", "With spin–orbit coupling a gap in r²SCAN is usually too narrow, so it needn't be nearer the real one than the gap without.", "r²SCAN can choose the wrong magnetic order, or give one to a crystal that really has none."], "structure": {"cell": {"a": 7.46, "b": 10.611, "c": 7.52}, "sites": [["Gd", "8g", 0.2331, 0.2674, 0.25], ["Y", "4a", 0, 0, 0], ["Ta", "4b", 0, 0.5, 0], ["O", "4c", 0, 0.1352, 0.25], ["O", "4c", 0, 0.4372, 0.25], ["O", "4c", 0, 0.8737, 0.25], ["O", "16h", 0.1957, 0.3767, 0.5315]], "relaxed_in": "r²SCAN", "starting_structure": "a guess, made by putting other elements into another crystal's structure, and relaxing or resizing it with learned potentials"}, "values": {"neel_temperature_K": 3.6, "mean_field_temperature_K": 6.2, "curie_weiss_temperature_K": -6.7, "model_keeps_the_order": true, "magnon_bandwidth_meV": 0.45, "fastest_magnon_speed_km_per_s": 0.2, "slowest_magnon_speed_km_per_s": 0.1, "mean_spins_with_what_they_induce_μB": {"Gd": 7.0}, "chief_couplings": [{"pair": "Gd–Gd", "distance_Å": 3.48, "neighbours": 1, "spins": "opposed", "J_meV": -0.57}, {"pair": "Gd–Gd", "distance_Å": 3.79, "neighbours": 2, "spins": "opposed", "J_meV": -0.45}, {"pair": "Gd–Gd", "distance_Å": 3.98, "neighbours": 1, "spins": "opposed", "J_meV": -0.1}, {"pair": "Gd–Gd", "distance_Å": 5.31, "neighbours": 6, "spins": "33% opposed", "J_meV": -0.02}, {"pair": "Gd–Gd", "distance_Å": 6.21, "neighbours": 2, "spins": "parallel", "J_meV": 0.0}, {"pair": "Gd–Gd", "distance_Å": 6.49, "neighbours": 2, "spins": "parallel", "J_meV": 0.01}, {"pair": "Gd–Gd", "distance_Å": 6.49, "neighbours": 2, "spins": "parallel", "J_meV": 0.0}, {"pair": "Gd–Gd", "distance_Å": 6.81, "neighbours": 2, "spins": "parallel", "J_meV": 0.0}, {"pair": "Gd–Gd", "distance_Å": 7.11, "neighbours": 2, "spins": "opposed", "J_meV": -0.03}, {"pair": "Gd–Gd", "distance_Å": 7.37, "neighbours": 2, "spins": "opposed", "J_meV": 0.0}, {"pair": "Gd–Gd", "distance_Å": 7.46, "neighbours": 2, "spins": "parallel", "J_meV": 0.0}]}, "ground_state": {"method": "r²SCAN", "program": "dft", "energy_above_hull_meV_per_atom": 17, "magnetic_order": "antiferromagnetic"}, "notes_on_the_results": {"notes": ["They are fitted to E = −Σ J e·e over pairs of unit vectors, so a positive J favours parallel spins. There are 12 couplings, out to 7.5 Å, which take in those of longer bonds. The fit misses the energies by 0.00 meV per spin, where those energies span 1.7 meV per spin.", "All of one atom's couplings add up to: Gd +1.61 meV. In such a sum each counts as positive where it favours this order. In the model, parallel spins lie 1.7 meV per spin above this order, with the structure held.", "In the model this order is stable against every small turn, so no spiral, canting or other order lies lower."]}, "run_times": {"this_property": ["r²SCAN single point, 4 runs (22 atoms, 36 k-points, spin-polarised): 86 s to 1.8 min each on 4 vCPUs (Intel Xeon), summing to 6.7 min.", "r²SCAN single point, 14 runs (44 atoms, spin-polarised): from 19 s to 65 s (both of those: 16 k-points) on 16 vCPUs, summing to 8.4 min.", "UppASD, classical Heisenberg Monte Carlo temperature scan with the model's ground state and spin waves (4 spins and 48 couplings per cell, supercells of some thousands of spins): 16 s on 16 vCPUs (Intel Xeon).", "Together these used 2.8 vCPU-hours."]}}